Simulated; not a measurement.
{"formula": "RaCa2In6O12", "space_group": "P-6", "property": "effective masses", "method": {"name": "r²SCAN without spin–orbit coupling or phonons, as the bare bands' conductivity masses, averaged over each edge's carriers at 300 K", "program": "The DFT code and BoltzTraP2 26.3.1"}, "notes": ["A carrier's mass is the harmonic mean over directions.", "The distance to the next band is the least at one k-point, among the states within 0.1 eV of the edge.", "Coordinates of k are in the reciprocal axes of the conventional cell.", "The remaining notes are on the crystal's structure and ground state.", "Nearly all the compounds of Ra from which the hull is built are copies of like elements' compounds, so a missing competing phase is likelier than usual.", "The gap in r²SCAN is typically 20 to 30% too narrow, by our tests."], "caution": "Some of these results are doubtful; see the notes after them.", "structure": {"cell": {"a": 9.948, "c": 3.259}, "sites": [["Ra", "1a", 0, 0, 0], ["Ca", "1c", "1/3", "2/3", 0], ["Ca", "1f", "2/3", "1/3", 0.5], ["In", "3j", 0.0055, 0.3548, 0], ["In", "3k", 0.3539, 0.3493, 0.5], ["O", "3j", 0.1148, 0.799, 0], ["O", "3j", 0.5316, 0.3975, 0], ["O", "3k", 0.1302, 0.5286, 0.5], ["O", "3k", 0.2902, 0.1033, 0.5]], "relaxed_in": "r²SCAN", "starting_structure": "a guess, made by putting other elements into another crystal's structure, with its cell estimated from like compounds, by learned potentials and a fit to DFT's volumes"}, "values": {"electron_mass_mₑ": 0.26, "electron_masses_by_direction_mₑ": {"in the ab plane": 0.27, "along c": 0.25}, "electron_density_of_states_mass_mₑ": 0.26, "effective_density_of_conduction_states_at_300_K_per_cm3": 3.3e+18, "conduction_bottom_at": "Γ", "distance_to_the_next_conduction_band_eV": 1.59, "hole_mass_mₑ": 6.1, "hole_masses_by_direction_mₑ": {"in the ab plane": 6.0, "along c": 6.4}, "hole_density_of_states_mass_mₑ": 16, "effective_density_of_valence_states_at_300_K_per_cm3": 1.6e+21, "valence_top_at": "near k = (0.07, 0, 0.08)", "distance_to_the_next_valence_band_eV": 0.01}, "ground_state": {"method": "r²SCAN", "program": "dft", "energy_above_hull_meV_per_atom": 0, "magnetic_order": "none"}, "notes_on_the_results": {"on_the_method": {"known_error": "We have no test on bands as narrow as its holes', whose masses depend strongly on the functional, and whose real carriers often hop as small polarons, while in our tests the electrons' masses of 12 semiconductors were 8% off HSE06's."}}, "run_times": {"this_property": ["r²SCAN single point with band energies, 5 runs (21 atoms, 63 k-points): from 18 s (bands at 35 k-points) to 2.7 min (bands at 320 k-points) on 16 vCPUs (Intel Xeon), summing to 7.8 min.", "r²SCAN single point with band energies, 2 runs (21 atoms, 63 k-points): 45 s (bands at 1 k-point) and 76 s (bands at 24 k-points) on 4 vCPUs (Intel Xeon).", "BoltzTraP2, band interpolation and Boltzmann transport (21 atoms, 14 bands, 473 irreducible k-points): 24 s on 4 vCPUs (AMD EPYC).", "Together these used 2.2 vCPU-hours."]}}